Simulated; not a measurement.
{"formula": "Y2Ag3Ga", "space_group": "Pmm2", "property": "plasma frequency and Fermi velocity", "method": {"name": "r²SCAN", "program": "The DFT code and BoltzTraP2 26.3.1", "known_error": "In our tests on 28 metals, its plasma frequencies missed the measured ones by 13% in the median and were mostly too high, most of all in the magnets Fe and FeSn, at 1.7 and 2.6 times the measured."}, "notes": ["BoltzTraP2 interpolated the bands from 680 irreducible k-points. The sums over the Fermi surface are at 300 K, without spin–orbit coupling. The plasma frequency is Drude's, unscreened. All electrons are taken to have one mean free path λ, which isn't calculated. Correlations that make electrons heavier are left out."], "structure": {"cell": {"a": 3.464, "b": 4.574, "c": 8.158}, "sites": [["Y", "1a", 0, 0, 0], ["Y", "1b", 0, 0.5, 0.4977], ["Ag", "1c", 0.5, 0, 0.3241], ["Ag", "1c", 0.5, 0, 0.6609], ["Ag", "1d", 0.5, 0.5, 0.843], ["Ga", "1d", 0.5, 0.5, 0.1679]], "relaxed_in": "r²SCAN", "starting_structure": "a guess, made by putting other elements into a known structure and scaling its cell"}, "values": {"plasma_frequency_eV": 4.04, "rms_fermi_velocity_1e5_m_per_s": 5.19, "resistivity_times_mean_free_path_1e-16_ohm_m2": 17.1, "lowest_plasma_frequency_eV": 3.65, "highest_plasma_frequency_eV": 4.68, "resistivity_times_mean_free_path_along_best_axis_1e-16_ohm_m2": 13.4, "resistivity_times_mean_free_path_along_worst_axis_1e-16_ohm_m2": 23.0}, "ground_state": {"method": "r²SCAN", "program": "dft", "energy_above_hull_meV_per_atom": 48, "magnetic_order": "none"}, "notes_on_the_results": {"notes": ["The plasma frequency is 4.68 eV along a, 3.70 along b and 3.65 along c, with a root mean square of 4.04. On their own k-mesh, these sums have 0.50 states per eV and atom at the Fermi level.", "The resistivity times λ is 13.4 × 10⁻¹⁶ Ω m² along a, 17.4 along b and 23.0 along c, with a harmonic mean of 17.1."]}, "run_times": {"this_property": ["r²SCAN single point with band energies (6 atoms, 336 k-points, bands at 112 k-points): 18 s on 4 vCPUs (AMD EPYC).", "r²SCAN single point with band energies, 4 runs (6 atoms, 336 k-points): from 10 s (bands at 272 k-points) to 16 s (bands at 320 k-points) on 16 vCPUs (AMD EPYC), summing to 53 s.", "BoltzTraP2, band interpolation and Boltzmann transport, 3 runs (6 atoms): from 5 s (6 bands, 112 irreducible k-points) to 6 s (7 bands, 680 irreducible k-points) on 4 vCPUs (AMD EPYC), summing to 17 s.", "Together these used 16 vCPU-minutes."]}}